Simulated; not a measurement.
{"material": "Pm-3m TlBr(110) on P4₂/mnm SnO₂(110)", "family": "junctions of semiconductors and insulators", "design": {"substrate": "SnO2", "film": "TlBr", "fit": 1}, "method": "One abrupt interface between two stoichiometric slabs in vacuum, at 0 K, with the film strained to the substrate. Indices are on the axes of each space group's standard setting. Each crystal was relaxed beforehand in r²SCAN+rVV10 in VASP. The learned potential PET-MAD ranked its faces and endings, and with D3 chose the arrangement, and but for magnetic metals and some other magnets set the film's thinning and inner displacements and each slab's far face, which DFT holds as they are. r²SCAN+rVV10 in our DFT code (PAW, 480 eV, dipole correction) relaxed up to 6 Å on each side of the interface, and the same atoms of each slab alone, for up to three pairs of endings. The values are those of the pair with the highest work of separation less the cost of its two cuts, which is the potential's less what the bare slabs gain in DFT. Band edges are those of the unstrained bulk crystals in HSE06, plus any spin–orbit shift, lined up by the atoms' potentials in each slab's middle, and followed to the interface along any field there. The spin–orbit shifts of TlBr are HSE06's own, on that build. They're how far the whole zone's edges move, against the mean potential, when the coupling is turned on. The spin–orbit shifts of SnO₂ are from r²SCAN in VASP.", "check_against_measurements": {"summary": "The valence offsets were compared with published measurements on 103 pairs, whatever face was measured, and the conduction offsets on 40, many of them derived from measured gaps. They were 0.91 and 0.93 eV off (root mean square). Half of the valence offsets were within 0.38 eV, but 19 missed by over 1 eV, and the worst by 3.9 eV. Sorted afterwards, those with a face that is said to be made neutral by a partly filled plane, or with a warning of a field, did no better than predicting no change, and those with a gap of over 6 eV were about 1.2 eV off. The work and the dipole are unchecked. About a fifth of the library was added after this comparison: most of its magnets, ordered alloys and semimetals, every crystal of over 24 atoms, and those with Pr, Nd or a noble gas.", "properties": {"valence offset": {"bar": "missed, with a mean error in a change of 0.92 eV, against a bar of 0.35 and 1.76 for predicting no change", "least_change_taken_as_resolved": "0.95 eV"}, "conduction offset": {"bar": "missed, with a mean error in a change of 0.70 eV, against a bar of 0.35 and 1.42 for predicting no change", "least_change_taken_as_resolved": "0.95 eV"}}}, "warnings": ["Nothing tests how far the two crystals would react in time, or whether this interface could be grown. Other faces, endings or oxygen contents can give very different values."], "caution": "Some of these results are doubtful; see the notes after them.", "substrate": {"formula": "SnO2", "space_group": "P4_2/mnm", "lattice_lengths_A": [4.752, 4.752, 3.205], "face": "(110)", "cells_in_the_ending": 1, "outer_planes_before_relaxing": "O, Sn₂O₂ at 1.3 Å, O at 2.6 Å", "on_the_relaxed_bare_face": "each element's outermost atom lies at a depth of 0.0 Å for O and 1.2 Å for Sn", "hse06_gap_eV": 2.85, "r2scan_rvv10_gap_without_spin_orbit_coupling_eV": 1.75, "spin_orbit_coupling_included": true, "bare_ionisation_energy_eV": 9.12, "bare_electron_affinity_eV": 6.27}, "film": {"formula": "TlBr", "space_group": "Pm-3m", "lattice_lengths_A": [3.952, 3.952, 3.952], "face": "(110)", "cells_in_the_ending": 1, "outer_planes_before_relaxing": "TlBr, TlBr at 2.8 Å", "on_the_relaxed_bare_face": "each element's outermost atom lies at a depth of 0.0 Å for Br and 0.0 Å for Tl", "note": "The lattice lengths are the unstrained crystal's, and the bare levels the strained film's.", "hse06_gap_eV": 1.81, "r2scan_rvv10_gap_without_spin_orbit_coupling_eV": 2.19, "spin_orbit_coupling_included": true, "bare_ionisation_energy_eV": 5.77, "bare_electron_affinity_eV": 3.96}, "fit": "3 cells of TlBr(110) on 3 of SnO₂(110), with [1-11] along [1-10], in 64.6 Å² and 150 atoms; the film is strained by −0.7% and −1.8% in the plane and +1.2% along its normal", "values": {"valence_offset_eV": 1.77, "conduction_offset_eV": 0.73, "work_of_separation_J_per_m2": 0.83, "shortest_distance_across_A": 2.37, "interface_dipole_eV": -1.58, "alignment": "staggered (type II), with the lower conduction edge in SnO₂ and the higher valence edge in TlBr"}, "standard_errors": {}, "definitions": {"valence_offset_eV": "The film's valence edge less the substrate's.", "conduction_offset_eV": "The film's conduction edge less the substrate's.", "work_of_separation_J_per_m2": "The energy to part the interface into two relaxed slabs, with the film still strained.", "shortest_distance_across_A": "The shortest distance between an atom of the substrate and one of the film.", "interface_dipole_eV": "How far joining raises the film's levels against the substrate's, from where a common vacuum level puts them."}, "search": ["the learned potential PET-MAD, with D3's dispersion, relaxed 32 placings, and has a work of separation of 0.75 J/m² for this one", "SnO₂ ends, before relaxing and in one cell of its face, in O, Sn₂O₂ at 1.3 Å, O at 2.6 Å", "TlBr ends, before relaxing and in one cell of its face, in TlBr, TlBr at 2.8 Å"], "other_endings": [], "bonding": "shortest distance across 2.37 Å (Tl–O, the film's atom first); contacts within 1.17 times their covalent radii and 0.7 Å of both atoms' shortest: Tl–O 3.1 per nm² at 2.37–2.43 Å, Br–Sn 3.1 per nm² at 2.68–2.69 Å", "structure": {"cell_A": [[0.0, 6.72, 0.0], [-9.614, 0.0, 0.0], [0.0, 0.0, 53.76]], "symbols": "O Sn Sn O O O O Sn Sn O O O O Sn Sn O O O O Sn Sn O O O O Sn Sn O O O O Sn Sn O O O O Sn Sn O O O O Sn Sn O O O O Sn Sn O O O O Sn Sn O O O O Sn Sn O O O O Sn Sn O O O O Sn Sn O O O O Sn Sn O O O O Sn Sn O O O O Sn Sn O O O O Sn Sn O O O O Sn Sn O O O Tl Br Tl Br Tl Br Tl Br Tl Br Tl Br Tl Br Tl Br Tl Br Tl Br Tl Br Tl Br Tl Br Tl Br Tl Br Tl Br Tl Br Tl Br Tl Br Tl Br Tl Br", "substrate_atoms": 108, "positions_from_the_learned_potential_A": [[-6.41, 0.0, 7.44], [-6.41, 3.36, 8.88], [-4.81, 6.72, 8.61], [-4.81, 2.11, 8.62], [-4.81, 4.6, 8.62], [-6.41, 6.72, 10.06], [-6.41, 3.36, 10.87], [-6.41, 6.72, 12.1], [-4.81, 3.36, 12.19], [-4.81, 5.4, 12.15], [-4.81, 1.31, 12.15], [-6.41, 3.36, 13.45], [-6.41, 0.0, 14.2], [-6.41, 3.36, 15.5], [-4.81, 0.0, 15.5], [-4.81, 2.05, 15.5], [-4.81, 4.67, 15.5], [-6.41, 0.0, 16.81], [-6.41, 3.36, 17.56], [-6.41, 0.0, 18.86], [-4.81, 3.36, 18.86], [-4.81, 5.41, 18.86], [-4.81, 1.31, 18.86], [-6.41, 3.36, 20.17], [-6.41, 0.0, 20.92], [-6.41, 3.36, 22.22], [-4.79, 6.72, 22.18], [-4.81, 2.05, 22.25], [-4.8, 4.66, 22.22], [-6.41, 6.69, 23.45], [-6.42, 3.42, 24.27], [-6.41, 6.71, 25.41], [-4.82, 3.36, 25.61], [-4.85, 5.45, 25.69], [-4.85, 1.27, 25.59], [-6.39, 3.25, 26.89], [-3.21, 0.0, 7.44], [-3.21, 3.36, 8.88], [-1.6, 6.72, 8.61], [-1.6, 2.11, 8.62], [-1.6, 4.6, 8.62], [-3.2, 6.72, 10.06], [-3.21, 3.36, 10.87], [-3.2, 6.72, 12.1], [-1.6, 3.36, 12.19], [-1.6, 5.4, 12.15], [-1.6, 1.31, 12.15], [-3.2, 3.36, 13.45], [-3.2, 0.0, 14.2], [-3.2, 3.36, 15.5], [-1.6, 0.0, 15.5], [-1.6, 2.05, 15.5], [-1.6, 4.67, 15.5], [-3.2, 0.0, 16.81], [-3.2, 3.36, 17.56], [-3.2, 0.0, 18.86], [-1.6, 3.36, 18.86], [-1.6, 5.41, 18.86], [-1.6, 1.31, 18.86], [-3.2, 3.36, 20.17], [-3.2, 0.0, 20.92], [-3.21, 3.36, 22.23], [-1.6, 6.72, 22.24], [-1.6, 2.05, 22.25], [-1.6, 4.67, 22.23], [-3.22, 6.7, 23.55], [-3.21, 3.39, 24.29], [-3.21, 0.01, 25.61], [-1.6, 3.38, 25.63], [-1.6, 5.46, 25.71], [-1.61, 1.31, 25.6], [-3.22, 3.38, 26.88], [-0.0, 0.0, 7.44], [-0.0, 3.36, 8.88], [-8.01, 6.72, 8.61], [-8.01, 2.11, 8.62], [-8.01, 4.6, 8.62], [-9.61, 6.72, 10.06], [-0.0, 3.36, 10.87], [-0.0, 6.72, 12.1], [-8.01, 3.36, 12.19], [-8.01, 5.4, 12.15], [-8.01, 1.31, 12.15], [0.0, 3.36, 13.45], [0.0, 0.0, 14.2], [0.0, 3.36, 15.5], [-8.01, 0.0, 15.5], [-8.01, 2.05, 15.5], [-8.01, 4.67, 15.5], [0.0, 0.0, 16.81], [0.0, 3.36, 17.56], [0.0, 0.0, 18.86], [-8.01, 3.36, 18.86], [-8.01, 5.41, 18.86], [-8.01, 1.31, 18.86], [0.0, 3.36, 20.17], [0.0, 0.0, 20.92], [-9.61, 3.36, 22.23], [-8.03, 6.72, 22.18], [-8.01, 2.05, 22.24], [-8.02, 4.67, 22.21], [-9.6, 6.7, 23.56], [-9.6, 3.39, 24.29], [-9.61, 0.03, 25.62], [-7.99, 3.38, 25.65], [-7.98, 5.47, 25.74], [-7.97, 1.28, 25.63], [-9.6, 3.39, 26.88], [-6.8, 1.71, 46.3], [-0.39, 0.59, 46.32], [-8.39, 6.19, 43.55], [-8.4, 2.83, 43.55], [-0.38, 3.95, 40.65], [-0.38, 0.59, 40.65], [-8.39, 6.19, 37.82], [-1.98, 5.07, 37.82], [-0.38, 3.95, 35.0], [-0.38, 0.59, 35.0], [-8.3, 6.14, 32.11], [-1.95, 5.1, 32.22], [-0.12, 4.0, 29.19], [-9.53, 0.32, 28.32], [-0.39, 3.95, 46.3], [-3.6, 2.83, 46.32], [-1.98, 1.71, 43.55], [-1.99, 5.07, 43.55], [-3.58, 6.19, 40.65], [-3.58, 2.83, 40.65], [-1.98, 1.71, 37.82], [-5.19, 0.59, 37.82], [-3.58, 6.19, 35.0], [-3.58, 2.83, 35.0], [-2.02, 1.58, 31.87], [-5.15, 0.65, 32.22], [-3.67, 3.92, 29.12], [-3.49, 0.16, 28.31], [-3.59, 6.19, 46.3], [-6.8, 5.07, 46.32], [-5.19, 3.95, 43.55], [-5.19, 0.59, 43.55], [-6.79, 1.71, 40.65], [-6.79, 5.07, 40.65], [-5.19, 3.95, 37.82], [-8.39, 2.83, 37.82], [-6.79, 1.71, 35.0], [-6.79, 5.07, 35.0], [-5.23, 4.01, 32.26], [-8.38, 2.74, 32.23], [-6.59, 1.76, 28.97], [-6.75, 5.01, 29.57]], "relaxed_positions_A": [[-6.41, 0.0, 7.44], [-6.41, 3.36, 8.88], [-4.81, 6.72, 8.61], [-4.81, 2.11, 8.62], [-4.81, 4.6, 8.62], [-6.41, 6.72, 10.06], [-6.41, 3.36, 10.87], [-6.41, 6.72, 12.1], [-4.81, 3.36, 12.19], [-4.81, 5.4, 12.15], [-4.81, 1.31, 12.15], [-6.41, 3.36, 13.45], [-6.41, 0.0, 14.2], [-6.41, 3.36, 15.5], [-4.81, 0.0, 15.5], [-4.81, 2.05, 15.5], [-4.81, 4.67, 15.5], [-6.41, 0.0, 16.81], [-6.41, 3.36, 17.56], [-6.41, 0.0, 18.86], [-4.81, 3.36, 18.86], [-4.81, 5.41, 18.86], [-4.81, 1.31, 18.86], [-6.41, 3.36, 20.17], [-6.41, 0.0, 20.92], [-6.41, 3.36, 22.23], [-4.79, 6.72, 22.19], [-4.81, 2.05, 22.23], [-4.8, 4.67, 22.2], [-6.41, 6.69, 23.45], [-6.42, 3.41, 24.26], [-6.41, 6.71, 25.42], [-4.82, 3.35, 25.62], [-4.85, 5.44, 25.66], [-4.84, 1.27, 25.57], [-6.38, 3.24, 26.88], [-3.21, 0.0, 7.44], [-3.21, 3.36, 8.88], [-1.6, 6.72, 8.61], [-1.6, 2.11, 8.62], [-1.6, 4.6, 8.62], [-3.2, 6.72, 10.06], [-3.21, 3.36, 10.87], [-3.2, 6.72, 12.1], [-1.6, 3.36, 12.19], [-1.6, 5.4, 12.15], [-1.6, 1.31, 12.15], [-3.2, 3.36, 13.45], [-3.2, 0.0, 14.2], [-3.2, 3.36, 15.5], [-1.6, 0.0, 15.5], [-1.6, 2.05, 15.5], [-1.6, 4.67, 15.5], [-3.2, 0.0, 16.81], [-3.2, 3.36, 17.56], [-3.2, 0.0, 18.86], [-1.6, 3.36, 18.86], [-1.6, 5.41, 18.86], [-1.6, 1.31, 18.86], [-3.2, 3.36, 20.17], [-3.2, 0.0, 20.92], [-3.2, 3.36, 22.24], [-1.6, 6.72, 22.25], [-1.6, 2.05, 22.23], [-1.6, 4.67, 22.22], [-3.22, 6.7, 23.55], [-3.21, 3.39, 24.28], [-3.21, 0.01, 25.62], [-1.59, 3.37, 25.63], [-1.6, 5.46, 25.68], [-1.61, 1.3, 25.58], [-3.22, 3.38, 26.87], [-0.0, 0.0, 7.44], [-0.0, 3.36, 8.88], [-8.01, 6.72, 8.61], [-8.01, 2.11, 8.62], [-8.01, 4.6, 8.62], [-9.61, 6.72, 10.06], [-0.0, 3.36, 10.87], [-0.0, 6.72, 12.1], [-8.01, 3.36, 12.19], [-8.01, 5.4, 12.15], [-8.01, 1.31, 12.15], [0.0, 3.36, 13.45], [0.0, 0.0, 14.2], [0.0, 3.36, 15.5], [-8.01, 0.0, 15.5], [-8.01, 2.05, 15.5], [-8.01, 4.67, 15.5], [0.0, 0.0, 16.81], [0.0, 3.36, 17.56], [0.0, 0.0, 18.86], [-8.01, 3.36, 18.86], [-8.01, 5.41, 18.86], [-8.01, 1.31, 18.86], [0.0, 3.36, 20.17], [0.0, 0.0, 20.92], [-9.61, 3.36, 22.24], [-8.03, 6.72, 22.18], [-8.01, 2.05, 22.22], [-8.02, 4.67, 22.2], [-9.6, 6.7, 23.56], [-9.59, 3.38, 24.28], [-9.61, 0.03, 25.62], [-7.99, 3.37, 25.66], [-7.98, 5.46, 25.71], [-7.97, 1.28, 25.6], [-9.6, 3.38, 26.88], [-6.81, 1.73, 46.19], [-0.41, 0.61, 46.21], [-8.41, 6.21, 43.44], [-8.41, 2.85, 43.45], [-0.4, 3.97, 40.54], [-0.4, 0.61, 40.54], [-8.41, 6.21, 37.72], [-2.0, 5.09, 37.72], [-0.4, 3.97, 34.89], [-0.4, 0.61, 34.89], [-8.33, 6.16, 32.08], [-1.97, 5.14, 32.08], [-0.15, 3.98, 29.22], [-9.53, 0.31, 28.29], [-0.4, 3.97, 46.19], [-3.61, 2.85, 46.21], [-2.0, 1.73, 43.44], [-2.0, 5.09, 43.45], [-3.6, 6.21, 40.54], [-3.6, 2.85, 40.54], [-2.0, 1.73, 37.72], [-5.2, 0.61, 37.72], [-3.6, 6.21, 34.89], [-3.6, 2.85, 34.89], [-2.02, 1.64, 32.08], [-5.14, 0.71, 32.07], [-3.69, 3.86, 29.14], [-3.5, 0.13, 28.28], [-3.61, 6.21, 46.19], [-6.82, 5.09, 46.21], [-5.21, 3.97, 43.44], [-5.21, 0.61, 43.45], [-6.81, 1.73, 40.54], [-6.81, 5.09, 40.54], [-5.2, 3.97, 37.72], [-8.41, 2.85, 37.72], [-6.81, 1.73, 34.89], [-6.81, 5.09, 34.89], [-5.24, 4.05, 32.24], [-8.41, 2.71, 32.1], [-6.59, 1.72, 29.01], [-6.77, 4.98, 29.49]], "largest_force_eV_per_A": 0.061}, "notes_on_the_results": {"warnings": ["The joined cell has rearranged, moving an atom of Br in TlBr by 2.9 Å, and another search could end elsewhere.", "The comparison with measurements had no search of the whole zone, and took every spin–orbit shift from r²SCAN, so it doesn't test how the edges of TlBr are found here."]}, "run_times": ["structure search with the learned potential PET-MAD and D3 (150 atoms): 646 s on 16 vCPUs (AMD EPYC).", "r²SCAN+rVV10 potentials and edges of a bulk crystal in our DFT code, 2 runs (2 to 6 atoms): 5 to 6 s each on 16 vCPUs (Intel Xeon).", "HSE06 band edges of a bulk crystal in our DFT code, 2 runs (2 to 6 atoms): 5 s each on 16 vCPUs (AMD EPYC).", "r²SCAN+rVV10 relaxation of a slab in our DFT code, 3 runs (42 to 150 atoms): 17 to 2,065 s each on 16 vCPUs (AMD EPYC, Intel Xeon).", "r²SCAN+rVV10 single point of a slab in our DFT code, 3 runs (42 to 150 atoms): 10 to 310 s each on 16 vCPUs (AMD EPYC, Intel Xeon).", "HSE06 band edges of SnO₂, at listed points and over the zone, in our DFT code (6 atoms): 7 s on 16 vCPUs (AMD EPYC).", "HSE06 band edges of TlBr, at listed points and over the zone, in our DFT code (2 atoms): 7 s on 16 vCPUs (AMD EPYC).", "HSE06 band edges of TlBr over the zone, without and with spin–orbit coupling, each started from r²SCAN, in our DFT code (2 atoms): 58 s on 16 vCPUs (Intel Xeon)."]}